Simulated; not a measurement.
{"property": "nucleation of a metal on a surface: a small cluster, flat against heaped", "metal": "Fe", "atoms": 6, "substrate": "bare monoclinic HfO₂(-111)", "series": ["Fe clusters on bare monoclinic HfO₂(-111), by the number of atoms", "Clusters of 6 atoms on bare monoclinic HfO₂(-111), by the metal", "Clusters of 6 Fe atoms, by the substrate"], "slab": "The slab was cut from the bulk crystal, with 3 trilayers, of which the lowest is held. Its back is bare and relaxed. Its cell has 108 atoms.", "method": "Plane-wave PAW DFT, with a dipole correction, a 2×2 k-mesh and 0.03 eV of Gaussian smearing, from which the energies are extrapolated to none. r²SCAN+rVV10 (cutoff 570 eV) chose the structures. PBEsol (510 eV) and rev-vdW-DF2 (510 eV) relaxed those again wherever they give a value, with no wider search. All are on r²SCAN+rVV10's lattice. HSE06+D3(BJ) (510 eV) gives single points on r²SCAN+rVV10's structures. In the DFT code each final energy had a search for lower electronic states with collinear spins, which doesn't try every magnetic order. There is no spin–orbit, zero-point or thermal term, and no vibrations were calculated. The free atom is in each method's lowest state, which needn't be the real atom's.", "search": "The learned potentials PET-MAD-S v1.6.0 and PET-OMat-S v1.0.0 (with D3) and a third one relaxed 510 random, grown and altered starts, and any that split or came within 4.3 Å of its periodic image was dropped. r²SCAN+rVV10 at 450 eV on a 1×1 k-mesh shifted off Γ began to relax 25 of their low structures, and went on with 9, of which 2 had the full settings. A potential also chose some of the relaxations' steps, but every structure here ends on DFT's own forces (at most 0.06 eV/Å, or 0.08 in the other relaxed methods).", "definitions": "A cluster is heaped if an atom sits on top of others, or stands over 1.2 Å above one and clearly further from the slab, so an upright one counts. Any other is called flat, and can be tilted, puckered or even three-dimensional. Either may be a saddle. One under which a bond of the slab has parted counts apart, as reacted. Reactions, alloying and defects weren't searched for. But for their difference, the energies are of the lower of flat and heaped, and a positive binding is a gain.", "known_errors": "This method missed our own marks against measurements. In r²SCAN+rVV10, dimers' binding on metals had a median error of 47% (0.09 eV; always guessing the measured median gives 34%), too strong in 6 of 14, with the right sign in 10 of 11 changes over 0.1 eV. Lone atoms' binding, nearly all on metals, had a median error of 26% (0.53 eV; always guessing the measured median gives 15%), too strong in 21 of 26, with the right sign in 48 of 62 changes over 0.1 eV. Whether the flat cluster of six is the lower gave the observed wetting in 50 of 59 pairs, and wrongly said 'wets' in 9 and 'does not wet' in 0, while guessing that metals alone are wetted gets 50. No nitride, silica or passivated face was among these. A search of twice the effort from another seed, on 25 random pairs of this sort, ended over 0.1 eV lower for 8 of 129 structures and as much higher for 1 (by at most 1.2 eV, or 11% of that one's binding against free atoms). It found 6 forms that the first hadn't, and missed 3. With a denser mesh (and a metal one layer thicker) or a wider sheet, the binding per atom of 12 clusters of four against free atoms moved by at most 0.09 eV (2%). Heaped less flat moved by at most 0.11 eV (10% of its mean size), but for one case whose new search missed the lowest heap, by 2.0 eV.", "doubts": ["Some of these results are doubtful; see the notes after them."], "note": "Its flat form's atoms differ in height by 1.2 Å, so that form isn't a level layer.", "energies_eV": {"heaped less flat, for the whole cluster (positive if flat is lower)": {"r²SCAN+rVV10": -0.42, "PBEsol": -0.85, "rev-vdW-DF2": -0.63, "HSE06+D3(BJ)": -0.19}, "binding per atom, against lone adatoms": {"r²SCAN+rVV10": 1.19, "PBEsol": 1.74, "rev-vdW-DF2": 1.57, "HSE06+D3(BJ)": 0.7}, "binding of the last atom, against a lone adatom": {"r²SCAN+rVV10": 1.56, "PBEsol": 1.96, "rev-vdW-DF2": 1.68}, "energy per atom over the bulk metal": {"r²SCAN+rVV10": 1.64, "PBEsol": 1.81, "rev-vdW-DF2": 1.7}, "binding per atom, against free atoms": {"r²SCAN+rVV10": 3.24, "PBEsol": 3.85, "rev-vdW-DF2": 3.33, "HSE06+D3(BJ)": 2.4}, "binding against two clusters, of 4 and 2 atoms": {"r²SCAN+rVV10": 2.27, "PBEsol": 2.5, "rev-vdW-DF2": 2.17, "HSE06+D3(BJ)": 1.72}, "binding against two clusters, of 3 and 3 atoms": {"r²SCAN+rVV10": 2.28, "PBEsol": 2.64, "rev-vdW-DF2": 2.32}}, "agreement_on_the_sign": {"heaped less flat, for the whole cluster (positive if flat is lower)": "all 4 methods agree", "binding per atom, against lone adatoms": "all 4 methods agree"}, "structures_in_r²SCAN+rVV10": {"surface_cell_ang": [[11.87, 0.0], [-4.94, 11.03]], "flat": {"shape": "three-dimensional", "raised_atoms": 0, "distances_between_neighbours_ang": [2.3, 2.31, 2.34, 2.42, 2.43, 2.44, 2.45, 2.47, 2.66], "each_atom's_nearest_in_the_slab_ang": ["Hf 3.15", "O 2.12", "O 1.89", "O 1.91", "O 1.95", "O 1.95, O 2.17"], "heights_over_the_clean_slab's_highest_atom_but_H_ang": [1.82, 1.13, 0.87, 1.63, 1.0, 0.65], "largest_move_of_a_slab_atom_but_H_ang": 0.48, "bader_charge_e": 0.81, "atoms'_Hirshfeld_moments_muB": [3.2, 3.1, 2.7, 3.3, 3.4, 2.9], "moment_of_the_cell_muB": 18.0, "highest_filled_and_lowest_empty_level_on_the_mesh_from_the_vacuum_eV": [-3.85, -3.25], "binding_within_the_cluster_lifted_off_and_frozen_eV": 10.95, "binding_of_that_frozen_cluster_to_the_slab_eV": 8.09, "distance_to_its_periodic_image_ang": 7.5, "atoms_from_its_middle_ang": ["Fe -1.13 -0.16 0.64", "Fe 0.49 1.54 -0.05", "Fe 0.83 -0.87 -0.31", "Fe 2.74 0.20 0.44", "Fe -1.06 -2.44 -0.19", "Fe -1.87 1.73 -0.53"], "nearest_slab_atoms_ang": ["O 1.31 -1.00 -2.14", "O 3.85 0.05 -1.11", "O -2.37 -3.51 -1.15", "O -1.91 3.59 -1.14", "O 1.11 2.91 -1.55", "O -2.05 1.28 -2.65", "Hf -0.70 2.89 -2.71", "Hf 2.23 0.99 -2.13", "Hf -0.87 -0.52 -2.47", "Hf -4.00 0.63 -2.32", "O -0.43 -2.57 -3.11", "O 0.43 -4.65 -1.65", "Hf 1.65 -3.08 -2.28", "O -2.82 -1.14 -2.42", "O -4.59 2.77 -1.73", "Hf -1.36 -4.49 -2.72", "O 0.41 1.09 -3.32"]}, "heaped": {"shape": "three-dimensional", "raised_atoms": 1, "distances_between_neighbours_ang": [2.3, 2.31, 2.32, 2.41, 2.42, 2.43, 2.45, 2.45, 2.62, 2.62], "each_atom's_nearest_in_the_slab_ang": ["O 2.05", "O 1.97", "O 1.91", "Hf 3.36", "O 1.93", "O 2.21, O 2.43"], "heights_over_the_clean_slab's_highest_atom_but_H_ang": [0.97, 0.86, 1.15, 2.04, 1.0, 1.11], "largest_move_of_a_slab_atom_but_H_ang": 0.43, "bader_charge_e": 0.82, "atoms'_Hirshfeld_moments_muB": [2.9, 3.2, 3.2, 3.1, 2.8, 3.1], "moment_of_the_cell_muB": 18.0, "highest_filled_and_lowest_empty_level_on_the_mesh_from_the_vacuum_eV": [-3.85, -3.29], "binding_within_the_cluster_lifted_off_and_frozen_eV": 12.08, "binding_of_that_frozen_cluster_to_the_slab_eV": 7.38, "distance_to_its_periodic_image_ang": 7.9, "atoms_from_its_middle_ang": ["Fe 1.49 1.63 -0.22", "Fe -0.91 1.82 -0.33", "Fe -0.32 -2.20 -0.04", "Fe -0.03 0.03 0.85", "Fe 1.86 -0.77 -0.19", "Fe -2.09 -0.51 -0.08"], "nearest_slab_atoms_ang": ["O -0.95 -3.62 -1.16", "O 2.81 -1.12 -1.82", "O -0.51 3.57 -1.15", "O 2.52 2.87 -1.49", "O -3.71 -0.91 -1.52", "O -1.38 -1.10 -2.32", "O -0.63 1.30 -2.73", "Hf 0.59 -0.49 -2.41", "Hf -2.58 0.72 -2.40", "O -3.15 2.78 -1.77", "Hf 0.73 2.84 -2.69", "Hf 3.71 0.88 -2.01", "Hf -2.61 -2.78 -2.10", "O 1.89 1.00 -3.31", "O 1.07 -2.54 -3.10"]}}, "states_in_HSE06+D3(BJ)": {"flat": {"moment_of_the_cell_muB": 18.0, "highest_filled_and_lowest_empty_level_on_the_mesh_from_the_vacuum_eV": [-3.87, -2.75]}, "heaped": {"moment_of_the_cell_muB": 18.0, "highest_filled_and_lowest_empty_level_on_the_mesh_from_the_vacuum_eV": [-4.11, -2.7]}, "clean slab": {"band_edges_from_the_vacuum_on_a_2x2_mesh_through_Gamma_eV": [-7.52, -1.91]}, "D3's_part_of_heaped_less_flat_which_can_jump_with_coordination_eV": 0.0}, "lone_adatom": {"binding_against_the_free_atom_eV": {"r²SCAN+rVV10": 2.05, "PBEsol": 2.11, "rev-vdW-DF2": 1.77, "HSE06+D3(BJ)": 1.69}, "in_r²SCAN+rVV10": {"each_atom's_nearest_in_the_slab_ang": ["O 1.89"], "heights_over_the_clean_slab's_highest_atom_but_H_ang": [1.02], "largest_move_of_a_slab_atom_but_H_ang": 0.35, "bader_charge_e": 0.19, "atoms'_Hirshfeld_moments_muB": [3.8], "moment_of_the_cell_muB": 4.0, "highest_filled_and_lowest_empty_level_on_the_mesh_from_the_vacuum_eV": [-4.47, -2.74]}}, "free_atom's_unpaired_electrons": {"r²SCAN+rVV10": 4.0, "PBEsol": 4.0, "rev-vdW-DF2": 4.0, "HSE06+D3(BJ)": 4.0}, "bulk_metal_cohesive_energy_eV": {"r²SCAN+rVV10": 4.88, "PBEsol": 5.66, "rev-vdW-DF2": 5.03}, "clean_slab_in_r²SCAN+rVV10": {"band_edges_from_the_vacuum_on_a_2x2_mesh_through_Gamma_eV": [-6.84, -2.35]}, "other_runs": "Those of the lone adatom, the clean slab and the other references are in this pair's record of two atoms, and each smaller cluster's in its own.", "notes_on_the_results": {"doubts": ["With 1 Fe a reacted structure lies lower in r²SCAN+rVV10, so the intact ones that the energies use are only metastable.", "The program questioned the state or energy of the heaped cluster in HSE06+D3(BJ) (dispersion_reference_change)."]}, "run_times": ["relaxations with a learned potential, and not DFT, 5 runs (114 atoms): 2 to 35 s each on one shared H100.", "search for a cluster's structures on the learned potential PET-MAD-S v1.6.0 (114 atoms): 749 s on 8 vCPUs (Intel Xeon).", "search for a cluster's structures on the learned potential PET-OMat-S v1.0.0 (114 atoms): 398 s on 8 vCPUs (Intel Xeon).", "r²SCAN+rVV10 points of a first look at a cluster, in the DFT code, 7 runs (114 atoms): 287 to 827 s each on 8 vCPUs (AMD EPYC 9755, Intel Xeon).", "r²SCAN+rVV10 points of a first look at a cluster (first steps chosen on PET-MAD-S v1.6.0, corrected to them), in the DFT code, 8 runs (114 atoms): 334 to 790 s each on 8 vCPUs (AMD EPYC, AMD EPYC 9755, Intel Xeon).", "r²SCAN+rVV10 points of a first look at a cluster (first steps chosen on PET-OMat-S v1.0.0, corrected to them), in the DFT code, 10 runs (114 atoms): 407 to 1,378 s each on 8 vCPUs (AMD EPYC 9755, Intel Xeon).", "r²SCAN+rVV10 points that relax a cluster, in the DFT code, 3 runs (114 atoms): 522 to 1,208 s each on 8 vCPUs (AMD EPYC 9755, Intel Xeon).", "r²SCAN+rVV10 points that relax a cluster (first steps chosen on PET-OMat-S v1.0.0, corrected to them), in the DFT code, 4 runs (114 atoms): 746 to 3,892 s each on 8 vCPUs (AMD EPYC 9755, Intel Xeon).", "r²SCAN+rVV10 points that relax a cluster (first steps chosen on PET-MAD-S v1.6.0, corrected to them), in the DFT code, 2 runs (114 atoms): 729 to 1,535 s each on 8 vCPUs (Intel Xeon).", "r²SCAN+rVV10 points that relax a cluster, with the search for lower states, in the DFT code (114 atoms): 7,229 s on 16 vCPUs (Intel Xeon Platinum 8488C).", "r²SCAN+rVV10 points that relax a cluster, with the search for lower states (first steps chosen on PET-OMat-S v1.0.0, corrected to them), in the DFT code (114 atoms): 5,178 s on 16 vCPUs (AMD EPYC 9755).", "PBEsol points that relax a cluster, with the search for lower states, in the DFT code (114 atoms): 2,658 s on 16 vCPUs (AMD EPYC 9755).", "rev-vdW-DF2 points that relax a cluster, with the search for lower states, in the DFT code (114 atoms): 1,892 s on 16 vCPUs (AMD EPYC).", "HSE06+D3(BJ) single point of a cluster on its slab, with the search for lower states, in the DFT code, 2 runs (114 atoms): 447 to 519 s each on one H100.", "r²SCAN+rVV10 single points of a cluster lifted off its slab, with the search for lower states, in the DFT code, 2 runs (6 atoms): 1,151 to 1,729 s each on 8 vCPUs (Intel Xeon).", "PBEsol points that relax a cluster, with the search for lower states (first steps chosen on PET-OMat-S v1.0.0, corrected to them), in the DFT code (114 atoms): 5,468 s on 16 vCPUs (Intel Xeon).", "rev-vdW-DF2 points that relax a cluster, with the search for lower states (first steps chosen on PET-OMat-S v1.0.0, corrected to them), in the DFT code (114 atoms): 3,077 s on 16 vCPUs (AMD EPYC 9755)."]}